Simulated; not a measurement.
{"series": "In clusters on Si(111), with one H on each top Si atom", "what_changes": "the number of atoms", "about": "These values are gathered from the members' own records, and the series may have further members that aren't given here. A pair of members is compared in the methods that have both. The methods disagree on it if two put it in opposite orders, each by more than any stated margin, and it's otherwise too close to tell if one is within that margin. Signs are counted likewise. A percentage is null where the mean size is within the margin. Agreement between methods doesn't show that they're right.", "quantities": [{"quantity": "binding of the last atom, against a lone adatom, in eV", "methods_and_checks": ["Slab DFT in our DFT code, on the lowest flat and heaped clusters that a search with learned potentials and DFT found. Each semilocal method relaxed those, and any hybrid's or VASP's values are single points. A positive binding is a gain. One that breaks or much stretches a bond of the slab counts as reacted, and is used only where no other was found, or where most clusters react. A cluster is heaped if an atom sits on top of others, or stands over 1.2 Å above one and clearly further from the slab, so an upright one counts. Any other is called flat, and can be tilted, puckered or even three-dimensional. Either may be a saddle. This method missed our own marks against measurements. In r²SCAN+rVV10, dimers' binding on metals had a median error of 47% (0.09 eV; always guessing the measured median gives 34%), too strong in 6 of 14, with the right sign in 10 of 11 changes over 0.1 eV. Lone atoms' binding, nearly all on metals, had a median error of 26% (0.53 eV; always guessing the measured median gives 15%), too strong in 21 of 26, with the right sign in 48 of 62 changes over 0.1 eV. Whether the flat cluster of six is the lower gave the observed wetting in 50 of 59 pairs, and wrongly said 'wets' in 9 and 'does not wet' in 0, while guessing that metals alone are wetted gets 50. No nitride, silica or passivated face was among these. The search can miss a form's lowest cluster, and the slab, its mesh or a sheet's cell can be too small. A search of twice the effort from another seed, on 25 random pairs whose surface mostly stays intact, ended over 0.1 eV lower for 8 of 129 structures and as much higher for 1 (by at most 1.2 eV, or 11% of that one's binding against free atoms). It found 6 forms that the first hadn't, and missed 3. With a denser mesh (and a metal one layer thicker) or a wider sheet, the binding per atom of 12 clusters of four against free atoms moved by at most 0.09 eV (2%). Heaped less flat moved by at most 0.11 eV (10% of its mean size), but for one case whose new search missed the lowest heap, by 2.0 eV."], "members": [{"member": "2 atoms", "note": "A reacted structure lies 0.9 eV lower in r²SCAN+rVV10. Its own record lists doubts.", "r²SCAN+rVV10": 0.55, "PBEsol": 0.26, "rev-vdW-DF2": 0.43, "HSE06+D3(BJ)": 0.43}, {"member": "3 atoms", "note": "A reacted structure lies 0.8 eV lower in r²SCAN+rVV10. Its own record lists doubts.", "r²SCAN+rVV10": 0.89, "PBEsol": 0.77, "rev-vdW-DF2": 0.82}, {"member": "4 atoms", "note": "A reacted structure lies 0.4 eV lower in r²SCAN+rVV10. Its own record lists doubts.", "r²SCAN+rVV10": 1.51, "PBEsol": 1.01, "rev-vdW-DF2": 1.4}, {"member": "5 atoms", "note": "A reacted structure lies 0.5 eV lower in r²SCAN+rVV10. Its own record lists doubts.", "r²SCAN+rVV10": 1.15, "PBEsol": 0.95, "rev-vdW-DF2": 0.96}, {"member": "6 atoms", "note": "Its own record lists doubts.", "r²SCAN+rVV10": 1.7, "PBEsol": 1.57, "rev-vdW-DF2": 1.56}], "agreement": {"margin": 0.05, "all methods": {"on_each_member's_sign": {"agree": 5, "disagree": 0}, "on_each_pair's_order": {"agree": 10, "disagree": 0}}, "PBEsol against r²SCAN+rVV10": {"on_each_member's_sign": {"agree": 5, "disagree": 0}, "on_each_pair's_order": {"agree": 10, "disagree": 0}, "mean_difference": -0.248, "mean_absolute_difference_as_percent_of_the_mean_size": 21.4, "mean_absolute_difference_in_changes_between_members_as_percent_of_their_mean_size": 31.5}, "rev-vdW-DF2 against r²SCAN+rVV10": {"on_each_member's_sign": {"agree": 5, "disagree": 0}, "on_each_pair's_order": {"agree": 10, "disagree": 0}, "mean_difference": -0.126, "mean_absolute_difference_as_percent_of_the_mean_size": 10.9, "mean_absolute_difference_in_changes_between_members_as_percent_of_their_mean_size": 9.2}}}, {"quantity": "heaped less flat, for the whole cluster (positive if flat is lower), in eV", "methods_and_checks": ["Slab DFT in our DFT code, on the lowest flat and heaped clusters that a search with learned potentials and DFT found. Each semilocal method relaxed those, and any hybrid's or VASP's values are single points. A positive binding is a gain. One that breaks or much stretches a bond of the slab counts as reacted, and is used only where no other was found, or where most clusters react. A cluster is heaped if an atom sits on top of others, or stands over 1.2 Å above one and clearly further from the slab, so an upright one counts. Any other is called flat, and can be tilted, puckered or even three-dimensional. Either may be a saddle. This method missed our own marks against measurements. In r²SCAN+rVV10, dimers' binding on metals had a median error of 47% (0.09 eV; always guessing the measured median gives 34%), too strong in 6 of 14, with the right sign in 10 of 11 changes over 0.1 eV. Lone atoms' binding, nearly all on metals, had a median error of 26% (0.53 eV; always guessing the measured median gives 15%), too strong in 21 of 26, with the right sign in 48 of 62 changes over 0.1 eV. Whether the flat cluster of six is the lower gave the observed wetting in 50 of 59 pairs, and wrongly said 'wets' in 9 and 'does not wet' in 0, while guessing that metals alone are wetted gets 50. No nitride, silica or passivated face was among these. The search can miss a form's lowest cluster, and the slab, its mesh or a sheet's cell can be too small. A search of twice the effort from another seed, on 25 random pairs whose surface mostly stays intact, ended over 0.1 eV lower for 8 of 129 structures and as much higher for 1 (by at most 1.2 eV, or 11% of that one's binding against free atoms). It found 6 forms that the first hadn't, and missed 3. With a denser mesh (and a metal one layer thicker) or a wider sheet, the binding per atom of 12 clusters of four against free atoms moved by at most 0.09 eV (2%). Heaped less flat moved by at most 0.11 eV (10% of its mean size), but for one case whose new search missed the lowest heap, by 2.0 eV."], "members": [{"member": "3 atoms", "note": "A reacted structure lies 0.8 eV lower in r²SCAN+rVV10. Its own record lists doubts.", "r²SCAN+rVV10": 0.05, "PBEsol": 0.36, "rev-vdW-DF2": 0.11}, {"member": "4 atoms", "note": "A reacted structure lies 0.4 eV lower in r²SCAN+rVV10. Its own record lists doubts.", "r²SCAN+rVV10": 0.25, "PBEsol": 0.09, "rev-vdW-DF2": 0.34, "HSE06+D3(BJ)": 0.25}, {"member": "5 atoms", "note": "A reacted structure lies 0.5 eV lower in r²SCAN+rVV10. Its own record lists doubts.", "r²SCAN+rVV10": -0.22, "PBEsol": -0.32, "rev-vdW-DF2": -0.17}, {"member": "6 atoms", "note": "Its own record lists doubts.", "r²SCAN+rVV10": -0.59, "rev-vdW-DF2": -0.57, "HSE06+D3(BJ)": -0.23}], "agreement": {"margin": 0.05, "all methods": {"on_each_member's_sign": {"agree": 3, "disagree": 0, "too_close_to_tell": 1}, "on_each_pair's_order": {"agree": 5, "disagree": 1}}, "rev-vdW-DF2 against r²SCAN+rVV10": {"on_each_member's_sign": {"agree": 3, "disagree": 0, "too_close_to_tell": 1}, "on_each_pair's_order": {"agree": 6, "disagree": 0}, "mean_difference": 0.055, "mean_absolute_difference_as_percent_of_the_mean_size": 19.8, "mean_absolute_difference_in_changes_between_members_as_percent_of_their_mean_size": 7.9}, "PBEsol against r²SCAN+rVV10": {"on_each_member's_sign": {"agree": 2, "disagree": 0, "too_close_to_tell": 1}, "on_each_pair's_order": {"agree": 2, "disagree": 1}, "mean_difference": 0.0167, "mean_absolute_difference_as_percent_of_the_mean_size": 109.6, "mean_absolute_difference_in_changes_between_members_as_percent_of_their_mean_size": 100.0}, "HSE06+D3(BJ) against r²SCAN+rVV10": {"on_each_member's_sign": {"agree": 2, "disagree": 0}, "on_each_pair's_order": {"agree": 1, "disagree": 0}, "mean_difference": 0.18, "mean_absolute_difference_as_percent_of_the_mean_size": 42.9, "mean_absolute_difference_in_changes_between_members_as_percent_of_their_mean_size": 42.9}}}]}